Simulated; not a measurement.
{"series": "Adsorption of compounds of Al on fluorinated α-Al₂O₃(0001), with 5.1 terminal F and 5.1 bridging F per nm²", "what_changes": "the ligands", "about": "These values are gathered from the members' own records, and the series may have further members that aren't given here. A pair of members is compared in the methods that have both. The methods disagree on it if two put it in opposite orders, each by more than any stated margin, and it's otherwise too close to tell if one is within that margin. Signs are counted likewise. A percentage is null where the mean size is within the margin. Agreement between methods doesn't show that they're right.", "quantities": [{"quantity": "adsorption energy, in eV", "methods_and_checks": ["Plane-wave PAW DFT, with one adsorbate in a periodic slab's cell. A learned potential proposed the poses, r²SCAN+rVV10 relaxed the best, and the other functionals took its lowest structure, which they relaxed again on metals and left as it was elsewhere, so another form may be lower in them. Each value is for the lowest structure found in which the adsorbate stays whole, counted from the clean slab and the free adsorbate, and is negative for binding. A member that reacted in every start, or in effect in its lowest structure, is missing. Reactions weren't searched for and no barrier was calculated, so a member with no remark on a lower product may be only metastable too. Members can also differ in their cell, as each one's coverage shows, and unlike surfaces in their slab's thickness and in how fully they're ended."], "members": [{"member": "AlCl3", "note": "0.7 per nm²; Al bonded to the surface's F at 1.78 Å; counted from the monomer, though its vapour can be largely dimers; its class is unchecked against measurements", "r²SCAN+rVV10": -1.6, "rev-vdW-DF2": -1.35, "RPBE-D3": -1.21, "HSE06-D3": -1.62, "ωB97M-V": -1.57}, {"member": "AlMe2Cl", "note": "0.7 per nm²; Cl bonded to the surface's Al at 2.21 Å; counted from the monomer, though its vapour can be largely dimers; its class is unchecked against measurements", "r²SCAN+rVV10": -1.77, "rev-vdW-DF2": -1.55, "RPBE-D3": -1.4, "HSE06-D3": -1.79, "ωB97M-V": -1.76}, {"member": "AlMe3", "note": "0.7 per nm²; Al bonded to the surface's F at 1.79 Å, with 1 Al–C bond much stretched; counted from the monomer, though its vapour can be largely dimers; the search also met a lower product of a reaction, at -2.41 eV in r²SCAN+rVV10; its class is unchecked against measurements; its own record has a doubt", "rev-vdW-DF2": -1.48, "RPBE-D3": -1.37, "HSE06-D3": -1.7, "ωB97M-V": -1.69}]}]}